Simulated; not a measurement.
{"series": "Adsorption of ammonia and the primary amines, RNH2, on Ru(0001), with a full layer of H in fcc hollows, beyond DFT", "what_changes": "the group R", "about": "These values are gathered from the members' own records, and the series may have further members that aren't given here. A pair of members is compared in the methods that have both. The methods disagree on it if two put it in opposite orders, each by more than any stated margin, and it's otherwise too close to tell if one is within that margin. Signs are counted likewise. A percentage is null where the mean size is within the margin. Agreement between methods doesn't show that they're right.", "quantities": [{"quantity": "adsorption energy, in eV", "methods_and_checks": ["Plane-wave PAW DFT, with one adsorbate in a periodic slab's cell. A learned potential proposed the poses, r²SCAN+rVV10 relaxed the best, and the other functionals took its lowest structure, which they relaxed again on metals and left as it was elsewhere, so another form may be lower in them. Each value is for the lowest structure found in which the adsorbate stays whole, counted from the clean slab and the free adsorbate, and is negative for binding. A member that reacted in every start, or in effect in its lowest structure, is missing. Reactions weren't searched for and no barrier was calculated, so a member with no remark on a lower product may be only metastable too. Members can also differ in their cell, as each one's coverage shows, and unlike surfaces in their slab's thickness and in how fully they're ended. The methods beyond DFT are single points on r²SCAN+rVV10's structures. The RPA takes the whole slab and PBEsol's orbitals, and rSE adds renormalised single excitations. A CCSD(T)-corrected value is RPA+rSE's on the slab, or failing that r²SCAN+rVV10's, plus CCSD(T)'s difference from it on a capped cluster."], "members": [{"member": "NH3", "note": "1.0 per nm²; N bonded to the surface's Ru at 2.35 Å; in r²SCAN+rVV10 its class is unchecked against measurements; in RPA its class is unchecked against measurements", "RPA": -0.2, "r²SCAN+rVV10": -0.4, "rev-vdW-DF2": -0.33, "vdW-DF2": -0.21, "RPBE": -0.02}, {"member": "aniline", "note": "1.0 per nm²; no bond to the surface; in r²SCAN+rVV10 its class is unchecked against measurements; in RPA its class is unchecked against measurements", "RPA": -0.58, "r²SCAN+rVV10": -0.82, "rev-vdW-DF2": -0.69, "vdW-DF2": -0.6}], "agreement": {"margin": 0.05, "all methods": {"on_each_member's_sign": {"agree": 1, "disagree": 0, "too_close_to_tell": 1}, "on_each_pair's_order": {"agree": 1, "disagree": 0}}, "r²SCAN+rVV10 against RPA": {"on_each_member's_sign": {"agree": 2, "disagree": 0}, "on_each_pair's_order": {"agree": 1, "disagree": 0}, "mean_difference": -0.22, "mean_absolute_difference_as_percent_of_the_mean_size": 56.4, "mean_absolute_difference_in_changes_between_members_as_percent_of_their_mean_size": 10.5}, "rev-vdW-DF2 against RPA": {"on_each_member's_sign": {"agree": 2, "disagree": 0}, "on_each_pair's_order": {"agree": 1, "disagree": 0}, "mean_difference": -0.12, "mean_absolute_difference_as_percent_of_the_mean_size": 30.8, "mean_absolute_difference_in_changes_between_members_as_percent_of_their_mean_size": 5.3}, "vdW-DF2 against RPA": {"on_each_member's_sign": {"agree": 2, "disagree": 0}, "on_each_pair's_order": {"agree": 1, "disagree": 0}, "mean_difference": -0.015, "mean_absolute_difference_as_percent_of_the_mean_size": 3.8, "mean_absolute_difference_in_changes_between_members_as_percent_of_their_mean_size": 2.6}}}]}